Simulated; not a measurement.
{"material": "amorphous Si₇₃Ta₁₄Al₁₃ oxynitride with 27% N", "family": "silicate, aluminate and oxynitride glasses", "design": {"Al": 13, "Mg": 0, "Sr": 0, "La": 0, "Y": 0, "Sc": 0, "Ta": 14, "Ti": 0, "nitrogen": 27}, "nominal_atomic_percent": {"Si": 26.39, "Ta": 5.06, "Al": 4.7, "O": 46.61, "N": 17.24}, "method": "One small cell of this glass, which a learned potential quenched from the melt. r²SCAN in the DFT code relaxed the atoms without spin, in a cell whose volume the potential had set, and HSE06 was run on the result. A gap lies between a cell's highest filled and lowest empty levels at Γ, so tail and defect states count. The formation energy is from the elements' crystals and O₂ and N₂ molecules, with no correction. The quench is many orders of magnitude faster than any real melt's, and the glass has no hydrogen or pores, so a deposited film may be denser or lighter. This composition may crystallise, unmix or lose nitrogen when it is really melted.", "check_against_measurements": "None of these values has been checked against measurements.", "atoms_in_the_cell": {"Al": 4, "N": 14, "O": 37, "Si": 21, "Ta": 4}, "shows_crystalline_order": false, "formation_energy_ev_per_atom": -2.311, "r2scan_gap_ev": 2.906, "hse06_gap_ev": 3.92, "relaxation": {"converged": true, "steps": 5, "energy_change_ev": -0.155, "largest_force_left_ev_per_angstrom": 0.036}, "structure_from_the_learned_potential": {"cubic_cell_side_angstrom": 10.274, "positions_angstrom": {"Al": [[6.323, 6.531, 8.655], [1.803, 7.466, 3.188], [4.391, 4.561, 0.196], [1.539, 4.093, 9.766]], "N": [[9.187, 2.306, 4.415], [2.716, 4.361, 0.93], [3.68, 2.267, 6.132], [2.743, 6.871, 7.063], [4.686, 5.385, 8.775], [0.64, 3.45, 2.864], [2.567, 1.728, 1.465], [5.475, 4.889, 1.813], [5.693, 7.029, 6.938], [7.798, 3.177, 2.214], [8.212, 7.237, 5.715], [4.621, 2.641, 9.718], [4.179, 9.99, 0.362], [1.357, 10.074, 0.021]], "O": [[0.8, 2.519, 9.838], [1.359, 9.181, 7.73], [3.963, 8.924, 8.349], [2.137, 4.365, 8.039], [10.19, 7.928, 9.708], [0.594, 7.701, 4.46], [5.589, 2.983, 4.04], [6.871, 4.196, 10.048], [4.27, 0.647, 4.068], [1.388, 4.731, 5.613], [3.296, 3.367, 3.553], [8.163, 5.824, 1.377], [6.052, 3.094, 7.666], [6.129, 0.386, 5.815], [7.944, 6.078, 8.239], [9.371, 5.43, 3.645], [8.654, 7.856, 3.107], [3.183, 6.291, 3.409], [0.542, 5.476, 9.882], [4.22, 4.85, 6.197], [5.729, 8.488, 4.645], [3.516, 9.291, 5.913], [9.103, 9.659, 5.002], [8.184, 1.189, 7.077], [9.99, 1.311, 1.659], [9.247, 10.114, 8.897], [6.433, 10.001, 8.715], [0.462, 6.835, 1.855], [2.379, 7.59, 0.151], [6.041, 5.99, 4.397], [5.37, 1.828, 1.724], [7.495, 1.8, 9.536], [7.141, 0.885, 3.446], [0.127, 6.334, 7.243], [8.897, 4.584, 6.155], [2.414, 8.855, 2.344], [5.871, 7.768, 9.822]], "Si": [[8.809, 6.064, 6.899], [1.051, 1.347, 0.647], [7.841, 0.555, 8.541], [6.484, 2.198, 2.812], [9.288, 8.081, 4.63], [2.644, 9.145, 0.772], [4.89, 9.812, 5.157], [0.877, 6.9, 0.195], [5.178, 9.163, 9.408], [1.558, 5.613, 7.007], [9.172, 6.479, 2.441], [2.834, 8.602, 7.241], [4.305, 6.141, 7.247], [9.442, 2.499, 2.644], [0.395, 9.348, 9.074], [2.234, 3.302, 2.178], [4.142, 1.432, 0.717], [7.134, 4.547, 1.357], [6.323, 2.87, 9.254], [4.134, 2.204, 4.536], [6.454, 7.228, 5.45]], "Ta": [[7.992, 0.85, 5.212], [10.098, 4.089, 4.718], [4.137, 3.388, 7.52], [4.629, 5.105, 3.531]]}}, "structure_relaxed_by_dft": {"cubic_cell_side_angstrom": 10.274, "positions_angstrom": {"Al": [[6.308, 6.531, 8.657], [1.802, 7.485, 3.192], [4.369, 4.589, 0.198], [1.528, 4.097, 9.777]], "N": [[9.176, 2.308, 4.413], [2.707, 4.383, 0.939], [3.739, 2.301, 6.111], [2.742, 6.866, 7.064], [4.7, 5.388, 8.767], [0.648, 3.456, 2.861], [2.564, 1.722, 1.478], [5.492, 4.891, 1.817], [5.685, 7.049, 6.941], [7.813, 3.155, 2.184], [8.202, 7.221, 5.708], [4.602, 2.641, 9.72], [4.186, 9.987, 0.364], [1.356, 10.074, 0.023]], "O": [[0.796, 2.524, 9.873], [1.358, 9.171, 7.729], [3.967, 8.91, 8.352], [2.146, 4.357, 8.048], [10.181, 7.935, 9.69], [0.58, 7.708, 4.459], [5.629, 2.975, 4.05], [6.866, 4.196, 10.045], [4.271, 0.635, 4.052], [1.353, 4.721, 5.629], [3.324, 3.354, 3.529], [8.185, 5.8, 1.368], [6.05, 3.098, 7.667], [6.125, 0.389, 5.811], [7.935, 6.082, 8.246], [9.338, 5.451, 3.671], [8.638, 7.842, 3.084], [3.18, 6.293, 3.418], [0.547, 5.492, 9.875], [4.218, 4.862, 6.186], [5.73, 8.494, 4.632], [3.524, 9.297, 5.917], [9.054, 9.642, 4.969], [8.183, 1.15, 7.071], [9.995, 1.284, 1.678], [9.248, 10.119, 8.897], [6.433, 9.994, 8.702], [0.463, 6.828, 1.852], [2.373, 7.607, 0.161], [6.006, 5.995, 4.407], [5.371, 1.819, 1.726], [7.498, 1.808, 9.533], [7.155, 0.879, 3.443], [0.125, 6.326, 7.255], [8.908, 4.599, 6.159], [2.426, 8.87, 2.361], [5.87, 7.768, 9.83]], "Si": [[8.807, 6.072, 6.92], [1.054, 1.335, 0.666], [7.833, 0.555, 8.55], [6.504, 2.188, 2.797], [9.265, 8.06, 4.604], [2.65, 9.157, 0.781], [4.894, 9.815, 5.152], [0.882, 6.911, 0.182], [5.183, 9.159, 9.409], [1.561, 5.607, 7.022], [9.182, 6.472, 2.433], [2.836, 8.601, 7.248], [4.308, 6.148, 7.255], [9.476, 2.48, 2.654], [0.397, 9.355, 9.074], [2.234, 3.306, 2.168], [4.135, 1.432, 0.714], [7.158, 4.526, 1.348], [6.308, 2.864, 9.259], [4.17, 2.193, 4.506], [6.436, 7.247, 5.459]], "Ta": [[7.977, 0.849, 5.215], [10.071, 4.091, 4.737], [4.15, 3.402, 7.505], [4.628, 5.123, 3.528]]}}, "run_times": ["a learned potential's quench at 7 K/ps in LAMMPS, 4 melts to a run, 4 runs (399 to 401 atoms): 4,406 to 8,257 s each on 4 vCPUs (AMD EPYC).", "a learned potential's quench of 6 small cells in LAMMPS (80 atoms): 295 s on 4 vCPUs (AMD EPYC).", "r²SCAN relaxation, 6 runs (78 to 83 atoms): 32 to 97 s each on 16 vCPUs (AMD EPYC, Intel Xeon).", "r²SCAN single point, 6 runs (78 to 83 atoms): 8 to 13 s each on 16 vCPUs (AMD EPYC).", "HSE06 single point, 6 runs (78 to 83 atoms): 14 to 29 s each on 16 vCPUs (AMD EPYC)."]}